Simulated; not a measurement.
{"title": "Ordered monolayers of R–SH (R = phenyl) on bare β-Mo₂N(001), with an N-rich top layer", "method": "Plane-wave PAW DFT in VASP 6.6.1, at 0 K with no vibrations. rev-vdW-DF2 relaxed the structures, and r²SCAN+rVV10, optB88-vdW and BEEF-vdW are single points on those. The three vdW-DFs use VASP's recommended PAW datasets at 500 eV, and r²SCAN+rVV10 harder ones at 600 eV. The single points have real-space projectors, a dipole correction and on a metal a finer mesh of k-points than the relaxations. Smearing is Gaussian, of 0.15 eV on a metal and otherwise 0.03, and energies are extrapolated to none. At each density, rigid molecules with extended chains were packed from random starts, the learned potential PET-MAD-S with D3 relaxed and varied the best of those, and DFT relaxed the lowest few. The free molecule is the lowest of up to four conformers, with its chain extended. A further search started with a ring lying flat on the face, and kept only layers whose every molecule is bound to it.", "known_errors": "This kind of calculation missed our marks against measured monolayers, each of which was compared at its measured density, or else at the one with the lowest energy per molecule. For 33 layers the change of work function was off by 0.5 to 0.6 eV (69 to 87%, by the functional), mostly too negative, which is about as poor as guessing one value. Only 8 of those were measured from a clean face, and there rev-vdW-DF2 was off by 0.4 eV (56%). The tilts of 22 were off by 23° (109%), mostly too large. The thicknesses of 13 were off by 18%, and the densities of 18 by 19%, both mostly too small. The energies are unchecked. A second, harder search of 55 random layers found a packing over 0.1 eV lower for 3 of them, by up to 0.3 eV (16%). It moved their changes of work function, which depend strongly on the packing, by about 0.14 eV (12%) on average, and by up to 1.6 eV. Finer k-points moved 16 layers' energies by at most 0.02 eV (0.3% on average). The layer is a perfect crystal with at most three molecules in its cell, on a flat face. So small a cell can space the heads unevenly, which overstates a layer's crowding. A real layer has disordered chains, domains and pinholes, and may rebuild the face, as thiolates do on Cu, Ag and Au by binding adatoms. The search started from the stated form of the head, with acidic protons free to move, so another form may be lower. No barrier to forming the layer, or to its falling apart, was calculated. The energies leave out the entropy that a gas loses on binding, and any solvent, so they don't by themselves say which density forms. ", "face": {"name": "bare β-Mo₂N(001), with an N-rich top layer", "made": "The slab was cut from the bulk crystal, with 4 atomic layers. The lowest 2 are held at the bulk's places. A wide search with a learned potential then found this form, in which the second layer's N have moved up into the top one. In rev-vdW-DF2, in our DFT code and a larger cell, it's 1.7 eV per nm² lower than the relaxed cut. It keeps the lattice constants of r²SCAN+rVV10, and was relaxed again in each layer's own cell.", "caveat": "In r²SCAN+rVV10 this slab can have weak magnetic moments, which may be an artefact of the functional. The values here are with no spin. A layer may bind the face as it was cut so much more strongly as to undo this form, which the search didn't try."}, "molecule": {"formula": "C₆H₆S", "smiles": "Sc1ccccc1", "R": "phenyl"}, "equation": "R–SH → RS* + ½ H₂", "notation": "* marks what is on the face, and a negative energy is downhill from the clean face and the gas. A tilt is from the face's normal, and the thickness runs from the clean face's highest atom to each molecule's highest, both other than H, and is averaged over the cell's molecules. The change of work function is that of the vacuum level over the face, against that under the slab.", "layers": [{"molecules_per_nm²": 3.69, "area_per_molecule_Å²": 27.1, "molecules_in_the_cell": 2, "k_points": "5×7", "energy_of_the_equation_per_molecule_eV": {"rev-vdW-DF2": -1.85, "r²SCAN+rVV10": -2.0, "optB88-vdW": -1.98, "BEEF-vdW": -1.37}, "energy_per_area_in_rev-vdW-DF2_eV_per_nm²": -6.8, "change_of_work_function_eV": {"rev-vdW-DF2": -0.09, "r²SCAN+rVV10": 0.15, "optB88-vdW": -0.04, "BEEF-vdW": 0.09}, "work_function_of_the_clean_slab_eV": {"rev-vdW-DF2": 4.0, "r²SCAN+rVV10": 3.64, "optB88-vdW": 4.01, "BEEF-vdW": 3.96}, "tilt_of_each_tail_degrees": [59, 41], "thickness_Å": 5.0, "each_molecule's_bonds_to_the_face_Å": ["S–Mo 2.52, S–Mo 2.70", "S–Mo 2.53, S–Mo 2.72"], "packings_relaxed_with_the_potential": 62, "DFT's_other_packings_above_it_eV_per_molecule": [0.06, 0.07]}], "structure_of_one_layer": {"molecules_per_nm²": 3.69, "cell_Å": [[-3.004, 9.011, 0.0], [-6.007, 0.0, 0.0], [0.0, 0.0, 30.0]], "atoms_Å": ["Mo -6.01 3.00 1.00 held", "N -1.50 1.50 1.11 held", "Mo 0.00 0.00 1.22 held", "Mo -4.51 1.50 2.97 held", "N -3.00 0.00 3.09 held", "Mo -7.51 7.51 3.20 held", "Mo -2.98 9.01 5.08", "Mo -3.03 6.02 5.13", "Mo -7.50 7.35 7.04", "N -5.84 5.99 7.08", "Mo -4.49 7.62 7.03", "N -6.16 3.00 7.18", "Mo -3.00 0.00 1.00 held", "N -7.51 7.51 1.11 held", "Mo -6.01 6.01 1.22 held", "Mo -4.51 7.51 2.97 held", "N -3.00 6.01 3.09 held", "Mo -4.51 4.51 3.20 held", "Mo -5.96 6.02 5.06", "Mo -6.00 3.02 5.13", "Mo -4.51 4.30 7.07", "N -2.83 3.03 7.03", "Mo -7.51 4.70 7.04", "N -6.09 9.00 7.25", "Mo -3.00 6.01 1.00 held", "N -4.51 4.51 1.11 held", "Mo -3.00 3.00 1.22 held", "Mo -1.50 4.51 2.97 held", "N -6.01 3.00 3.09 held", "Mo -1.50 1.50 3.20 held", "Mo -2.98 3.02 5.04", "Mo -6.00 9.00 5.15", "Mo -1.50 1.38 6.99", "N 0.12 0.01 7.13", "Mo -4.47 1.64 7.03", "N -3.17 5.98 7.15", "S -7.40 6.20 9.28", "C -8.94 6.49 10.10", "C -9.39 5.60 11.09", "C -10.56 5.88 11.81", "C -11.29 7.04 11.55", "C -10.85 7.93 10.58", "C -9.68 7.67 9.86", "H -8.82 4.70 11.30", "H -10.90 5.17 12.57", "H -12.22 7.24 12.10", "H -11.40 8.85 10.36", "H -9.25 8.45 9.23", "S -4.10 2.75 9.27", "C -5.28 2.26 10.51", "C -4.83 1.31 11.45", "C -5.65 0.91 12.51", "C -6.93 1.46 12.64", "C -7.38 2.38 11.70", "C -6.57 2.79 10.64", "H -3.83 0.89 11.35", "H -5.29 0.17 13.22", "H -7.58 1.15 13.46", "H -8.39 2.79 11.79", "H -6.93 3.53 9.92"]}, "run_times": ["rev-vdW-DF2 relaxation of a molecule in VASP, with the learned potential PET-MAD-S choosing the steps (13 atoms): 258 s on 32 vCPUs (AMD EPYC).", "single points of a molecule in VASP, in rev-vdW-DF2, optB88-vdW, BEEF-vdW (13 atoms): 193 s on 32 vCPUs (AMD EPYC).", "single points of a molecule in VASP, in r²SCAN+rVV10 (13 atoms): 223 s on 32 vCPUs (AMD EPYC).", "rev-vdW-DF2 relaxation of a molecule in VASP, with the learned potential PET-MAD-S choosing the steps (2 atoms): 160 s on 8 vCPUs (AMD EPYC).", "single points of a molecule in VASP, in rev-vdW-DF2, optB88-vdW, BEEF-vdW (2 atoms): 206 s on 8 vCPUs (AMD EPYC).", "single points of a molecule in VASP, in r²SCAN+rVV10 (2 atoms): 183 s on 8 vCPUs (AMD EPYC).", "search over packings with the learned potential PET-MAD-S and D3, 2 runs (60 atoms): 277 to 326 s each on 32 vCPUs (AMD EPYC, Intel Xeon).", "rev-vdW-DF2 relaxation in VASP, with the learned potential PET-MAD-S choosing the steps, 3 runs (60 atoms): 1,463 to 4,347 s each on 32 vCPUs (AMD EPYC, Intel Xeon).", "rev-vdW-DF2 relaxation in VASP, with the learned potential PET-MAD-S choosing the steps, 2 runs (36 atoms): 2,324 to 3,073 s each on 16 vCPUs (AMD EPYC, Intel Xeon).", "single points in VASP, in rev-vdW-DF2, optB88-vdW, BEEF-vdW (60 atoms): 1,839 s on 32 vCPUs (AMD EPYC).", "single points in VASP, in r²SCAN+rVV10, 2 runs (36 to 60 atoms): 3,767 to 3,860 s each on 32 vCPUs (AMD EPYC, Intel Xeon).", "single points in VASP, in rev-vdW-DF2, with spin (60 atoms): 975 s on 32 vCPUs (Intel Xeon).", "single points in VASP, in rev-vdW-DF2, optB88-vdW, BEEF-vdW (36 atoms): 2,149 s on 16 vCPUs (Intel Xeon)."]}